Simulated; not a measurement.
{"formula": "ScRh4Ge2", "space_group": "Pnma", "property": "orbital make-up of the electronic states", "method": {"name": "r²SCAN, with Löwdin's projections of the states", "program": "our DFT code", "known_error": "In our tests on 61 crystals, our DFT code and VASP agreed within 0.05 eV on a centre and 1 point on a share nine times in ten, but another choice of orbitals often changes a share by 10 to 60% of itself, and typically moves a centre by 0.1 eV, or by 0.3 for an early metal's d and 0.7 for a metal's p."}, "notes": ["Our DFT code projects the states on free atoms' orbitals, made orthogonal by Löwdin's method, and our own script averages over energy, so counts and shares are approximate.", "A shell's centre is the mean energy of the middle 80% of its filled states, over all its element's atoms, and its marks are the means around their 10% and 90% points. Its count includes its share of the bonds, so a formally empty shell has one too.", "Energies are from the Fermi level, and states are counted down to −12 eV, or −17 for Sc 3d, Ge 4s and Ge 4p. A shell may have gaps between its marks, so its centre is a mean and needn't be a level. Weight in a distant band can pull a mark far out, and the centre too.", "Densities of states are of both spins, and are converged to about 5%, except beside narrow peaks and in dips. Those at the Fermi level are averaged over about 0.1 eV, so beside a steep edge they take in its tail.", "The rest of the states lies in shells that aren't named, such as most elements' outer s, or in no orbital, as between the atoms. Most metals' empty p shells aren't projected on, so their neighbours' counts and shares take in part of that weight.", "The d shell of Sc is wide enough to take in part of the neighbours' states, so its weight in the filled states and at the Fermi level can be too high."], "values": {"filled_shells": {"Sc 3d": {"electrons_per_atom": 1.7, "centre_eV": -2.58, "lower_mark_eV": -6.0, "upper_mark_eV": -0.6}, "Rh 4d": {"electrons_per_atom": 8.4, "centre_eV": -2.76, "lower_mark_eV": -5.0, "upper_mark_eV": -1.0}, "Ge 4s": {"electrons_per_atom": 1.3, "centre_eV": -9.89, "lower_mark_eV": -10.9, "upper_mark_eV": -5.3}, "Ge 4p": {"electrons_per_atom": 2.7, "centre_eV": -4.4, "lower_mark_eV": -6.1, "upper_mark_eV": -1.4}}, "states_at_the_fermi_level_per_eV_per_atom": 0.4, "mean_states_per_eV_per_atom_in_ranges_from_the_fermi_level": {"−1.5 to 0 eV": 0.78, "−0.3 to 0 eV": 0.53, "0 to 0.3 eV": 0.28, "0 to 1.5 eV": 0.46}, "shares_at_the_fermi_level_percent": {"Rh 4d": 71, "Ge 4p": 11, "Sc 3d": 9, "Ge 4s": 1, "the rest": 7}, "states_at_the_fermi_level_per_eV_per_atom_of_its_element": {"Sc 3d": 0.26, "Rh 4d": 0.5, "Ge 4s": 0.021, "Ge 4p": 0.16}}, "structure": {"cell": {"a": 11.229, "b": 4.094, "c": 9.029}, "sites": [["Sc", "4c", 0.1744, 0.25, 0.1449], ["Rh", "4c", 0.0017, 0.25, 0.8845], ["Rh", "4c", 0.1563, 0.25, 0.4918], ["Rh", "4c", 0.2338, 0.25, 0.7941], ["Rh", "4c", 0.4352, 0.25, 0.1703], ["Ge", "4c", 0.3606, 0.25, 0.4158], ["Ge", "4c", 0.4407, 0.25, 0.8788]], "relaxed_in": "r²SCAN", "starting_structure": "a guess, made by putting other elements into another crystal's structure, and relaxing or resizing it with learned potentials"}, "ground_state": {"method": "r²SCAN", "program": "our DFT code", "energy_above_hull_meV_per_atom": 0, "magnetic_order": "none"}, "notes_on_the_results": {"notes": ["Within 1.5 eV of the Fermi level the density of states, per eV and atom and averaged over about 0.1 eV, is highest (1.23) at −1.35 eV. Within 1.5 eV of the Fermi level it is lowest (0.25) at +0.20 eV."]}, "run_times": {"this_property": ["Our DFT code, r²SCAN single point with density of states (28 atoms, 144 k-points, 768-point k-mesh for the density of states): 3.2 min on 16 vCPUs (Intel Xeon)."]}}